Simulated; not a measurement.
{"formula": "Zr2Nb2Pd", "space_group": "I4/mmm", "property": "plasma frequency and Fermi velocity", "method": {"name": "r²SCAN", "program": "The DFT code and BoltzTraP2 26.3.1", "known_error": "In our tests on 28 metals, its plasma frequencies missed the measured ones by 13% in the median and were mostly too high, most of all in the magnets Fe and FeSn, at 1.7 and 2.6 times the measured."}, "notes": ["BoltzTraP2 interpolated the bands from 525 irreducible k-points. The sums over the Fermi surface are at 300 K, without spin–orbit coupling. The plasma frequency is Drude's, unscreened. All electrons are taken to have one mean free path λ, which isn't calculated. Correlations that make electrons heavier are left out."], "structure": {"cell": {"a": 3.364, "c": 16.833}, "sites": [["Zr", "4e", 0, 0, 0.4003], ["Nb", "4e", 0, 0, 0.2053], ["Pd", "2a", 0, 0, 0]], "relaxed_in": "r²SCAN", "starting_structure": "a guess, made by putting other elements into another crystal's structure, and relaxing or resizing it with learned potentials"}, "values": {"plasma_frequency_eV": 4.74, "rms_fermi_velocity_1e5_m_per_s": 4.35, "resistivity_times_mean_free_path_1e-16_ohm_m2": 10.1, "lowest_plasma_frequency_eV": 3.79, "highest_plasma_frequency_eV": 5.15, "resistivity_times_mean_free_path_along_best_axis_1e-16_ohm_m2": 8.55, "resistivity_times_mean_free_path_along_worst_axis_1e-16_ohm_m2": 15.7}, "ground_state": {"method": "r²SCAN", "program": "dft", "energy_above_hull_meV_per_atom": 0, "magnetic_order": "none"}, "notes_on_the_results": {"notes": ["The plasma frequency is 5.15 eV in the ab plane and 3.79 along c, with a root mean square of 4.74. On their own k-mesh, these sums have 0.86 states per eV and atom at the Fermi level.", "The resistivity times λ is 8.55 × 10⁻¹⁶ Ω m² in the ab plane and 15.7 along c, with a harmonic mean of 10.1."]}, "run_times": {"this_property": ["r²SCAN single point with band energies, 4 runs (5 atoms, 512 k-points): from 12 s (bands at 87 k-points) to 18 s (bands at 320 k-points) on 4 vCPUs (AMD EPYC), summing to 64 s.", "r²SCAN single point with band energies (5 atoms, 512 k-points, bands at 525 k-points): 15 s on 16 vCPUs (AMD EPYC).", "BoltzTraP2, band interpolation and Boltzmann transport, 3 runs (5 atoms, 5 bands): from 6 s (87 irreducible k-points) to 7 s (525 irreducible k-points) on 4 vCPUs (AMD EPYC), summing to 19 s.", "Together these used 9.5 vCPU-minutes."]}}